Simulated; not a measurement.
{"material": "P-4m2 AlInP₂(100) [zincblende (110)] on P4₂/mnm GeO₂(110)", "family": "junctions of semiconductors and insulators", "design": {"substrate": "GeO2", "film": "AlInP2", "fit": 1}, "method": "One abrupt interface between two stoichiometric slabs in vacuum, at 0 K, with the film strained to the substrate. Indices are on the axes of each space group's standard setting. Each crystal was relaxed beforehand in r²SCAN+rVV10 in VASP. The learned potential PET-MAD ranked its faces and endings, and with D3 chose the arrangement, and but for magnetic metals and some other magnets set the film's thinning and inner displacements and each slab's far face, which DFT holds as they are. r²SCAN+rVV10 in our DFT code (PAW, 480 eV, dipole correction) relaxed up to 6 Å on each side of the interface, and the same atoms of each slab alone, for up to three pairs of endings. The values are those of the pair with the highest work of separation less the cost of its two cuts, which is the potential's less what the bare slabs gain in DFT. Band edges are those of the unstrained bulk crystals in HSE06, plus any spin–orbit shift from r²SCAN in VASP, lined up by the atoms' potentials in each slab's middle, and followed to the interface along any field there.", "check_against_measurements": {"summary": "The valence offsets were compared with published measurements on 103 pairs, whatever face was measured, and the conduction offsets on 40, many of them derived from measured gaps. They were 0.91 and 0.93 eV off (root mean square). Half of the valence offsets were within 0.38 eV, but 19 missed by over 1 eV, and the worst by 3.9 eV. Sorted afterwards, those with a face that is said to be made neutral by a partly filled plane, or with a warning of a field, did no better than predicting no change, and those with a gap of over 6 eV were about 1.2 eV off. The work and the dipole are unchecked. About a fifth of the library was added after this comparison: most of its magnets, ordered alloys and semimetals, every crystal of over 24 atoms, and those with Pr, Nd or a noble gas.", "properties": {"valence offset": {"bar": "missed, with a mean error in a change of 0.92 eV, against a bar of 0.35 and 1.76 for predicting no change", "least_change_taken_as_resolved": "0.95 eV"}, "conduction offset": {"bar": "missed, with a mean error in a change of 0.70 eV, against a bar of 0.35 and 1.42 for predicting no change", "least_change_taken_as_resolved": "0.95 eV"}}}, "warnings": ["Under this face, AlInP₂'s ordered cell has planes with unlike shares of In and Al, where a random alloy's are alike. So its bare levels and the values belong to this ordering and ending, and needn't be the alloy's.", "AlInP₂ is a small ordered cell, which stands for a crystal whose mixed atoms are usually disordered. Its gap and band edges may differ from a random one's by a few tenths of an eV.", "Nothing tests how far the two crystals would react in time, or whether this interface could be grown. Other faces, endings or oxygen contents can give very different values."], "substrate": {"formula": "GeO2", "space_group": "P4_2/mnm", "lattice_lengths_A": [4.4, 4.4, 2.875], "face": "(110)", "cells_in_the_ending": 1, "outer_planes_before_relaxing": "O, Ge₂O₂ at 1.2 Å, O at 2.4 Å", "on_the_relaxed_bare_face": "each element's outermost atom lies at a depth of 0.0 Å for O and 1.1 Å for Ge", "hse06_gap_eV": 3.75, "r2scan_rvv10_gap_without_spin_orbit_coupling_eV": 2.51, "spin_orbit_coupling_included": true, "bare_ionisation_energy_eV": 9.38, "bare_electron_affinity_eV": 5.63}, "film": {"formula": "AlInP2", "space_group": "P-4m2", "lattice_lengths_A": [4.0, 4.0, 5.688], "face": "(100)", "cells_in_the_ending": 1, "outer_planes_before_relaxing": "AlP, InP at 2.0 Å", "on_the_relaxed_bare_face": "each element's outermost atom lies at a depth of 0.0 Å for P, 0.6 Å for Al and 2.1 Å for In", "note": "The lattice lengths are the unstrained crystal's, and the bare levels the strained film's.", "hse06_gap_eV": 2.19, "r2scan_rvv10_gap_without_spin_orbit_coupling_eV": 1.84, "spin_orbit_coupling_included": true, "bare_ionisation_energy_eV": 6.03, "bare_electron_affinity_eV": 3.85}, "fit": "3 cells of AlInP₂(100) on 4 of GeO₂(110), with [001] along [001], in 71.6 Å² and 204 atoms; the film is strained by +3.7% and +1.1% in the plane and −1.1% along its normal", "values": {"valence_offset_eV": 2.19, "conduction_offset_eV": 0.63, "work_of_separation_J_per_m2": 1.05, "shortest_distance_across_A": 1.72, "interface_dipole_eV": -1.15, "alignment": "staggered (type II), with the lower conduction edge in GeO₂ and the higher valence edge in AlInP₂"}, "standard_errors": {}, "definitions": {"valence_offset_eV": "The film's valence edge less the substrate's.", "conduction_offset_eV": "The film's conduction edge less the substrate's.", "work_of_separation_J_per_m2": "The energy to part the interface into two relaxed slabs, with the film still strained.", "shortest_distance_across_A": "The shortest distance between an atom of the substrate and one of the film.", "interface_dipole_eV": "How far joining raises the film's levels against the substrate's, from where a common vacuum level puts them."}, "search": ["the learned potential PET-MAD, with D3's dispersion, relaxed 32 placings of 2 pairs of endings, and has a work of separation of 1.05 J/m² for this one", "GeO₂ ends, before relaxing and in one cell of its face, in O, Ge₂O₂ at 1.2 Å, O at 2.4 Å", "AlInP₂ ends, before relaxing and in one cell of its face, in AlP, InP at 2.0 Å", "AlInP₂'s indices are on its ordered cell's axes, and its (100) is the (110) face of its parent zincblende"], "other_endings": ["in the same DFT with AlInP₂ ending in InP, AlP at 2.0 Å, which ranks 0.36 J/m² behind: valence offset +2.04 eV, conduction offset +0.47 eV, dipole −1.48 eV and work of separation 0.69 J/m², with a bare ionisation energy of 5.86 eV for AlInP₂ and P–O nearest across (its joined cell's furthest atom, of Ge, moved 0.60 Å)"], "bonding": "shortest distance across 1.72 Å (P–O, the film's atom first); contacts within 1.17 times their covalent radii and 0.7 Å of both atoms' shortest: P–O 1.4 per nm² at 1.72 Å, Al–O 4.2 per nm² at 1.84–1.98 Å, P–Ge 1.4 per nm² at 2.40 Å, Al–Ge 1.4 per nm² at 2.58 Å", "structure": {"cell_A": [[5.751, 0.0, 0.0], [0.0, 12.444, 0.0], [0.0, 0.0, 50.4]], "symbols": "O Ge Ge O O O O Ge Ge O O O O Ge Ge O O O O Ge Ge O O O O Ge Ge O O O O Ge Ge O O O O Ge Ge O O O O Ge Ge O O O O Ge Ge O O O O Ge Ge O O O O Ge Ge O O O O Ge Ge O O O O Ge Ge O O O O Ge Ge O O O O Ge Ge O O O O Ge Ge O O O O Ge Ge O O O O Ge Ge O O O O Ge Ge O O O O Ge Ge O O O O Ge Ge O O O O Ge Ge O O O O Ge Ge O O O O Ge Ge O O O In P Al P In P Al P In P Al P In P Al P In P Al P In P Al P In P Al P In P Al P In P Al P In P Al P In P Al P In P Al P In P Al P In P Al P In P Al P", "substrate_atoms": 144, "positions_from_the_learned_potential_A": [[5.75, 0.0, 6.55], [5.75, 3.11, 7.94], [1.44, 12.44, 7.63], [1.44, 1.96, 7.65], [1.44, 4.26, 7.64], [0.0, 12.44, 8.99], [5.75, 3.11, 9.74], [5.75, 12.44, 10.87], [1.44, 3.11, 10.98], [1.44, 5.0, 10.92], [1.44, 1.22, 10.92], [0.0, 3.11, 12.13], [0.0, 0.0, 12.82], [0.0, 3.11, 14.03], [1.44, 0.0, 14.03], [1.44, 1.9, 14.03], [1.44, 4.32, 14.03], [0.0, 0.0, 15.24], [0.0, 3.11, 15.93], [0.0, 0.0, 17.14], [1.44, 3.11, 17.14], [1.44, 5.01, 17.14], [1.44, 1.21, 17.14], [0.0, 3.11, 18.35], [0.0, 0.0, 19.04], [0.01, 3.09, 20.24], [1.38, 0.0, 20.24], [1.45, 1.91, 20.26], [1.44, 4.32, 20.29], [0.01, 12.44, 21.45], [0.06, 3.03, 22.24], [5.69, 0.01, 24.17], [1.45, 3.11, 23.55], [1.41, 5.02, 23.55], [1.48, 1.2, 23.74], [5.61, 3.13, 24.72], [5.75, 6.22, 6.55], [5.75, 9.33, 7.94], [1.44, 6.22, 7.63], [1.44, 8.18, 7.65], [1.44, 10.48, 7.64], [0.0, 6.22, 8.99], [5.75, 9.33, 9.74], [5.75, 6.22, 10.87], [1.44, 9.33, 10.98], [1.44, 11.22, 10.92], [1.44, 7.44, 10.92], [0.0, 9.33, 12.13], [0.0, 6.22, 12.82], [0.0, 9.33, 14.03], [1.44, 6.22, 14.03], [1.44, 8.12, 14.03], [1.44, 10.54, 14.03], [0.0, 6.22, 15.24], [0.0, 9.33, 15.93], [0.0, 6.22, 17.14], [1.44, 9.33, 17.14], [1.44, 11.23, 17.14], [1.44, 7.43, 17.14], [0.0, 9.33, 18.35], [0.0, 6.22, 19.04], [0.0, 9.35, 20.22], [1.46, 6.22, 20.22], [1.44, 8.12, 20.29], [1.45, 10.53, 20.27], [0.04, 6.25, 21.4], [0.03, 9.37, 22.21], [0.03, 6.22, 23.15], [1.4, 9.35, 23.46], [1.44, 11.25, 23.67], [1.42, 7.41, 23.56], [5.69, 9.21, 24.71], [2.87, 0.0, 6.55], [2.87, 3.11, 7.94], [4.31, 12.44, 7.63], [4.31, 1.96, 7.65], [4.31, 4.26, 7.64], [2.88, 12.44, 8.99], [2.87, 3.11, 9.74], [2.87, 12.44, 10.87], [4.31, 3.11, 10.98], [4.31, 5.0, 10.92], [4.31, 1.22, 10.92], [2.88, 3.11, 12.13], [2.88, 0.0, 12.82], [2.88, 3.11, 14.03], [4.31, 0.0, 14.03], [4.31, 1.9, 14.03], [4.31, 4.32, 14.03], [2.88, 0.0, 15.24], [2.88, 3.11, 15.93], [2.88, 0.0, 17.14], [4.31, 3.11, 17.14], [4.31, 5.01, 17.14], [4.31, 1.21, 17.14], [2.88, 3.11, 18.35], [2.88, 0.0, 19.04], [2.87, 3.11, 20.23], [4.36, 0.01, 20.26], [4.3, 1.92, 20.31], [4.32, 4.32, 20.33], [2.84, 0.01, 21.45], [2.82, 3.07, 22.23], [2.82, 12.44, 23.2], [4.32, 3.04, 23.3], [4.41, 5.01, 23.28], [4.23, 1.16, 23.53], [3.03, 3.26, 24.68], [2.87, 6.22, 6.55], [2.87, 9.33, 7.94], [4.31, 6.22, 7.63], [4.31, 8.18, 7.65], [4.31, 10.48, 7.64], [2.88, 6.22, 8.99], [2.87, 9.33, 9.74], [2.87, 6.22, 10.87], [4.31, 9.33, 10.98], [4.31, 11.22, 10.92], [4.31, 7.44, 10.92], [2.88, 9.33, 12.13], [2.88, 6.22, 12.82], [2.88, 9.33, 14.03], [4.31, 6.22, 14.03], [4.31, 8.12, 14.03], [4.31, 10.54, 14.03], [2.88, 6.22, 15.24], [2.88, 9.33, 15.93], [2.88, 6.22, 17.14], [4.31, 9.33, 17.14], [4.31, 11.23, 17.14], [4.31, 7.43, 17.14], [2.88, 9.33, 18.35], [2.88, 6.22, 19.04], [2.87, 9.33, 20.22], [4.29, 6.22, 20.24], [4.31, 8.12, 20.32], [4.3, 10.52, 20.31], [2.86, 6.23, 21.52], [2.83, 9.33, 22.25], [2.93, 6.2, 23.51], [4.33, 9.37, 23.32], [4.24, 11.23, 23.5], [4.38, 7.45, 23.37], [2.92, 9.34, 24.71], [1.51, 10.03, 43.29], [0.22, 12.1, 43.85], [4.78, 12.1, 41.8], [3.51, 10.03, 41.78], [1.91, 10.03, 39.75], [0.37, 12.1, 39.78], [4.81, 12.1, 37.8], [3.53, 10.03, 37.8], [1.93, 10.03, 35.82], [0.4, 12.11, 35.82], [4.81, 12.1, 33.85], [3.53, 10.03, 33.85], [1.93, 10.03, 31.87], [0.4, 12.11, 31.87], [4.77, 12.09, 29.98], [3.57, 10.01, 29.95], [1.84, 9.92, 28.13], [0.41, 11.96, 28.16], [4.64, 12.08, 26.43], [3.4, 10.0, 26.22], [1.51, 1.73, 43.29], [0.22, 3.81, 43.85], [4.78, 3.81, 41.8], [3.51, 1.73, 41.78], [1.91, 1.73, 39.75], [0.37, 3.81, 39.78], [4.81, 3.81, 37.8], [3.53, 1.73, 37.8], [1.93, 1.74, 35.82], [0.4, 3.81, 35.82], [4.81, 3.81, 33.85], [3.53, 1.73, 33.85], [1.93, 1.74, 31.87], [0.4, 3.81, 31.87], [4.86, 3.91, 29.86], [3.69, 1.77, 29.55], [1.28, 1.82, 27.77], [0.29, 4.08, 27.82], [4.38, 3.77, 25.96], [3.66, 1.72, 27.23], [1.51, 5.88, 43.29], [0.22, 7.95, 43.85], [4.78, 7.95, 41.8], [3.51, 5.88, 41.78], [1.91, 5.88, 39.75], [0.37, 7.96, 39.78], [4.81, 7.95, 37.8], [3.53, 5.88, 37.8], [1.93, 5.88, 35.82], [0.4, 7.96, 35.82], [4.81, 7.95, 33.85], [3.53, 5.88, 33.85], [1.93, 5.88, 31.87], [0.4, 7.96, 31.87], [4.78, 7.91, 29.95], [3.5, 5.88, 29.89], [2.04, 5.93, 27.8], [0.43, 7.89, 28.05], [4.95, 8.23, 26.12], [3.64, 6.14, 25.86]], "relaxed_positions_A": [[5.75, 0.0, 6.55], [5.75, 3.11, 7.94], [1.44, 12.44, 7.63], [1.44, 1.96, 7.65], [1.44, 4.26, 7.64], [0.0, 12.44, 8.99], [5.75, 3.11, 9.74], [5.75, 12.44, 10.87], [1.44, 3.11, 10.98], [1.44, 5.0, 10.92], [1.44, 1.22, 10.92], [0.0, 3.11, 12.13], [0.0, 0.0, 12.82], [0.0, 3.11, 14.03], [1.44, 0.0, 14.03], [1.44, 1.9, 14.03], [1.44, 4.32, 14.03], [0.0, 0.0, 15.24], [0.0, 3.11, 15.93], [0.0, 0.0, 17.14], [1.44, 3.11, 17.14], [1.44, 5.01, 17.14], [1.44, 1.21, 17.14], [0.0, 3.11, 18.35], [0.0, 0.0, 19.04], [0.01, 3.1, 20.24], [1.4, 0.0, 20.28], [1.44, 1.91, 20.22], [1.43, 4.33, 20.23], [0.01, 12.42, 21.45], [0.05, 3.11, 22.15], [5.75, 0.04, 24.1], [1.43, 3.11, 23.47], [1.38, 5.02, 23.5], [1.42, 1.23, 23.51], [5.61, 3.12, 24.61], [5.75, 6.22, 6.55], [5.75, 9.33, 7.94], [1.44, 6.22, 7.63], [1.44, 8.18, 7.65], [1.44, 10.48, 7.64], [0.0, 6.22, 8.99], [5.75, 9.33, 9.74], [5.75, 6.22, 10.87], [1.44, 9.33, 10.98], [1.44, 11.22, 10.92], [1.44, 7.44, 10.92], [0.0, 9.33, 12.13], [0.0, 6.22, 12.82], [0.0, 9.33, 14.03], [1.44, 6.22, 14.03], [1.44, 8.12, 14.03], [1.44, 10.54, 14.03], [0.0, 6.22, 15.24], [0.0, 9.33, 15.93], [0.0, 6.22, 17.14], [1.44, 9.33, 17.14], [1.44, 11.23, 17.14], [1.44, 7.43, 17.14], [0.0, 9.33, 18.35], [0.0, 6.22, 19.04], [0.0, 9.35, 20.25], [1.47, 6.22, 20.23], [1.44, 8.13, 20.27], [1.45, 10.52, 20.28], [0.03, 6.27, 21.4], [0.03, 9.35, 22.23], [0.02, 6.23, 23.15], [1.4, 9.34, 23.5], [1.46, 11.24, 23.63], [1.42, 7.39, 23.58], [5.69, 9.16, 24.75], [2.87, 0.0, 6.55], [2.87, 3.11, 7.94], [4.31, 12.44, 7.63], [4.31, 1.96, 7.65], [4.31, 4.26, 7.64], [2.88, 12.44, 8.99], [2.87, 3.11, 9.74], [2.87, 12.44, 10.87], [4.31, 3.11, 10.98], [4.31, 5.0, 10.92], [4.31, 1.22, 10.92], [2.88, 3.11, 12.13], [2.88, 0.0, 12.82], [2.88, 3.11, 14.03], [4.31, 0.0, 14.03], [4.31, 1.9, 14.03], [4.31, 4.32, 14.03], [2.88, 0.0, 15.24], [2.88, 3.11, 15.93], [2.88, 0.0, 17.14], [4.31, 3.11, 17.14], [4.31, 5.01, 17.14], [4.31, 1.21, 17.14], [2.88, 3.11, 18.35], [2.88, 0.0, 19.04], [2.86, 3.11, 20.24], [4.35, 0.01, 20.29], [4.31, 1.92, 20.27], [4.32, 4.33, 20.27], [2.85, -0.02, 21.49], [2.82, 3.1, 22.12], [2.87, 12.48, 23.32], [4.31, 3.08, 23.21], [4.4, 5.03, 23.23], [4.33, 1.2, 23.33], [2.98, 3.32, 24.51], [2.87, 6.22, 6.55], [2.87, 9.33, 7.94], [4.31, 6.22, 7.63], [4.31, 8.18, 7.65], [4.31, 10.48, 7.64], [2.88, 6.22, 8.99], [2.87, 9.33, 9.74], [2.87, 6.22, 10.87], [4.31, 9.33, 10.98], [4.31, 11.22, 10.92], [4.31, 7.44, 10.92], [2.88, 9.33, 12.13], [2.88, 6.22, 12.82], [2.88, 9.33, 14.03], [4.31, 6.22, 14.03], [4.31, 8.12, 14.03], [4.31, 10.54, 14.03], [2.88, 6.22, 15.24], [2.88, 9.33, 15.93], [2.88, 6.22, 17.14], [4.31, 9.33, 17.14], [4.31, 11.23, 17.14], [4.31, 7.43, 17.14], [2.88, 9.33, 18.35], [2.88, 6.22, 19.04], [2.87, 9.33, 20.26], [4.28, 6.21, 20.26], [4.31, 8.12, 20.3], [4.3, 10.52, 20.3], [2.86, 6.24, 21.51], [2.84, 9.3, 22.26], [2.92, 6.14, 23.63], [4.32, 9.37, 23.36], [4.25, 11.22, 23.53], [4.37, 7.43, 23.46], [2.9, 9.29, 24.72], [1.36, 9.77, 43.42], [0.08, 11.85, 43.97], [4.63, 11.85, 41.93], [3.37, 9.77, 41.9], [1.76, 9.77, 39.87], [0.22, 11.85, 39.91], [4.66, 11.85, 37.92], [3.39, 9.77, 37.92], [1.78, 9.78, 35.95], [0.25, 11.85, 35.95], [4.66, 11.85, 33.97], [3.39, 9.77, 33.97], [1.78, 9.78, 31.99], [0.25, 11.85, 31.99], [4.59, 11.88, 30.09], [3.43, 9.76, 30.04], [1.72, 9.76, 28.19], [0.28, 11.8, 28.24], [4.67, 11.88, 26.37], [3.38, 9.8, 26.29], [1.36, 1.48, 43.42], [0.08, 3.55, 43.97], [4.63, 3.55, 41.93], [3.37, 1.48, 41.9], [1.76, 1.48, 39.87], [0.22, 3.55, 39.91], [4.66, 3.55, 37.92], [3.39, 1.47, 37.92], [1.78, 1.48, 35.95], [0.25, 3.56, 35.95], [4.66, 3.55, 33.97], [3.39, 1.47, 33.97], [1.78, 1.48, 31.99], [0.25, 3.56, 31.99], [4.69, 3.57, 29.97], [3.36, 1.52, 30.01], [1.69, 1.48, 28.06], [0.17, 3.56, 27.9], [4.36, 3.33, 25.94], [3.24, 1.16, 26.16], [1.36, 5.63, 43.42], [0.08, 7.7, 43.97], [4.63, 7.7, 41.93], [3.37, 5.63, 41.9], [1.76, 5.63, 39.87], [0.22, 7.7, 39.91], [4.66, 7.7, 37.92], [3.39, 5.62, 37.92], [1.78, 5.63, 35.95], [0.25, 7.71, 35.95], [4.66, 7.7, 33.97], [3.39, 5.62, 33.97], [1.78, 5.63, 31.99], [0.25, 7.71, 31.99], [4.66, 7.65, 30.01], [3.35, 5.61, 29.95], [1.84, 5.59, 27.85], [0.36, 7.66, 28.09], [4.91, 8.04, 26.13], [3.6, 5.91, 25.93]], "largest_force_eV_per_A": 0.068}, "run_times": ["structure search with the learned potential PET-MAD and D3 (204 atoms): 793 s on 16 vCPUs (AMD EPYC).", "r²SCAN+rVV10 potentials and edges of a bulk crystal in our DFT code, 2 runs (4 to 6 atoms): 4 to 5 s each on 16 vCPUs (AMD EPYC).", "HSE06 band edges of a bulk crystal in our DFT code, 2 runs (4 to 6 atoms): 5 to 7 s each on 16 vCPUs (AMD EPYC).", "r²SCAN+rVV10 relaxation of a slab in our DFT code, 7 runs (60 to 204 atoms): 38 to 3,797 s each on 16 vCPUs (AMD EPYC, Intel Xeon).", "r²SCAN+rVV10 single point of a slab in our DFT code, 5 runs (60 to 204 atoms): 16 to 256 s each on 16 vCPUs (AMD EPYC, Intel Xeon)."]}